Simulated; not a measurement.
{"material": "P-43m Cu₃NbSe₄(110) on Pnnm PtO₂(100)", "family": "junctions of semiconductors and insulators", "design": {"substrate": "PtO2", "film": "Cu3NbSe4", "fit": 1}, "method": "One abrupt interface between two stoichiometric slabs in vacuum, at 0 K, with the film strained to the substrate. Indices are on the axes of each space group's standard setting. Each crystal was relaxed beforehand in r²SCAN+rVV10 in VASP. The learned potential PET-MAD ranked its faces and endings, and with D3 chose the arrangement, and but for magnetic metals and some other magnets set the film's thinning and inner displacements and each slab's far face, which DFT holds as they are. r²SCAN+rVV10 in our DFT code (PAW, 480 eV, dipole correction) relaxed up to 6 Å on each side of the interface, and the same atoms of each slab alone, for up to three pairs of endings. The values are those of the pair with the highest work of separation less the cost of its two cuts, which is the potential's less what the bare slabs gain in DFT. That pair's bare film is then compared, by its shape, with a table, made once beforehand, of the substrates that this library's calculations relaxed for the same cut of its face. Here the most like of them lies clearly above the lowest in a cell that tiles this one, of those with no more paired anions. So the film is also started from that lowest slab, strained to fit, and relaxed and run in the same way as the search's. It ends 0.15 J/m² lower, so the work of separation, the film's bare levels and the dipole are that film's. The field that carries the film's band edges to the interface in the joined cell is still fitted with the search's own film. Band edges are those of the unstrained bulk crystals in HSE06, plus any spin–orbit shift, lined up by the atoms' potentials in each slab's middle, and followed to the interface along any field there. The spin–orbit shifts of PtO₂ are HSE06's own, on that build. They're how far the whole zone's edges move, against the mean potential, when the coupling is turned on. The spin–orbit shifts of Cu₃NbSe₄ are from r²SCAN in VASP.", "check_against_measurements": {"summary": "The valence offsets were compared with published measurements on 103 pairs, whatever face was measured, and the conduction offsets on 40, many of them derived from measured gaps. They were 0.91 and 0.93 eV off (root mean square). Half of the valence offsets were within 0.38 eV, but 19 missed by over 1 eV, and the worst by 3.9 eV. Sorted afterwards, those with a face that is said to be made neutral by a partly filled plane, or with a warning of a field, did no better than predicting no change, and those with a gap of over 6 eV were about 1.2 eV off. The work and the dipole are unchecked. About a fifth of the library was added after this comparison: most of its magnets, ordered alloys and semimetals, every crystal of over 24 atoms, and those with Pr, Nd or a noble gas.", "properties": {"valence offset": {"bar": "missed, with a mean error in a change of 0.92 eV, against a bar of 0.35 and 1.76 for predicting no change", "least_change_taken_as_resolved": "0.95 eV"}, "conduction offset": {"bar": "missed, with a mean error in a change of 0.70 eV, against a bar of 0.35 and 1.42 for predicting no change", "least_change_taken_as_resolved": "0.95 eV"}}}, "warnings": ["Nothing tests how far the two crystals would react in time, or whether this interface could be grown. Other faces, endings or oxygen contents can give very different values."], "caution": "Some of these results are doubtful; see the notes after them.", "substrate": {"formula": "PtO2", "space_group": "Pnnm", "lattice_lengths_A": [4.501, 4.525, 3.154], "face": "(100)", "cells_in_the_ending": 1, "outer_planes_before_relaxing": "O, Pt at 0.6 Å, O at 1.3 Å, O at 2.3 Å", "on_the_relaxed_bare_face": "each element's outermost atom lies at a depth of 0.0 Å for O and 0.9 Å for Pt", "hse06_gap_eV": 2.06, "r2scan_rvv10_gap_without_spin_orbit_coupling_eV": 0.87, "spin_orbit_coupling_included": true, "bare_ionisation_energy_eV": 8.04, "bare_electron_affinity_eV": 5.99}, "film": {"formula": "Cu3NbSe4", "space_group": "P-43m", "lattice_lengths_A": [5.622, 5.622, 5.622], "face": "(110)", "cells_in_the_ending": 1, "outer_planes_before_relaxing": "CuSe, CuNbSe₂ at 2.0 Å (the cut goes through a plane of Cu₂Se₂, and leaves it partly filled, with CuSe)", "on_the_relaxed_bare_face": "each element's outermost atom lies at a depth of 0.0 Å for Se, 1.9 Å for Nb and 2.0 Å for Cu", "note": "The lattice lengths are the unstrained crystal's, and the bare levels the strained film's.", "hse06_gap_eV": 2.15, "r2scan_rvv10_gap_without_spin_orbit_coupling_eV": 1.51, "spin_orbit_coupling_included": true, "bare_ionisation_energy_eV": 7.14, "bare_electron_affinity_eV": 4.99}, "fit": "1 cell of Cu₃NbSe₄(110) on 3 of PtO₂(100), with [001] along [01-1], in 42.8 Å² and 138 atoms; the film is strained by −1.4% and −2.8% in the plane and +1.7% along its normal", "values": {"valence_offset_eV": 0.69, "conduction_offset_eV": 0.78, "work_of_separation_J_per_m2": 1.08, "shortest_distance_across_A": 1.85, "interface_dipole_eV": -0.22, "alignment": "staggered (type II), with the lower conduction edge in PtO₂ and the higher valence edge in Cu₃NbSe₄"}, "standard_errors": {}, "definitions": {"valence_offset_eV": "The film's valence edge less the substrate's.", "conduction_offset_eV": "The film's conduction edge less the substrate's.", "work_of_separation_J_per_m2": "The energy to part the interface into two relaxed slabs, with the film still strained.", "shortest_distance_across_A": "The shortest distance between an atom of the substrate and one of the film.", "interface_dipole_eV": "How far joining raises the film's levels against the substrate's, from where a common vacuum level puts them."}, "search": ["the learned potential PET-MAD, with D3's dispersion, relaxed 32 placings, and has a work of separation of 1.25 J/m² for this one, against its own bare slabs", "PtO₂ ends, before relaxing and in one cell of its face, in O, Pt at 0.6 Å, O at 1.3 Å, O at 2.3 Å", "Cu₃NbSe₄ ends, before relaxing and in one cell of its face, in CuSe, CuNbSe₂ at 2.0 Å (the cut goes through a plane of Cu₂Se₂, and leaves it partly filled, with CuSe)"], "other_endings": [], "bonding": "shortest distance across 1.85 Å (Cu–O, the film's atom first); contacts within 1.17 times their covalent radii and 0.7 Å of both atoms' shortest: Cu–O 2.3 per nm² at 1.85 Å, Se–Pt 2.3 per nm² at 2.43 Å", "structure": {"cell_A": [[3.154, 4.525, 0.0], [-6.309, 4.525, 0.0], [0.0, 0.0, 60.48]], "symbols": "O Pt O O Pt O O Pt O O Pt O O Pt O O Pt O O Pt O O Pt O O Pt O O Pt O O Pt O O Pt O O Pt O O Pt O O Pt O O Pt O O Pt O O Pt O O Pt O O Pt O O Pt O O Pt O O Pt O O Pt O O Pt O O Pt O O Pt O O Pt O O Pt O O Pt O Se Cu Cu Nb Se Se Se Cu Cu Se Cu Nb Se Se Se Cu Cu Se Cu Nb Se Se Se Cu Cu Se Cu Nb Se Se Se Cu Cu Se Cu Nb Se Se Se Cu Cu Se Cu Nb Se Se Cu Se", "substrate_atoms": 90, "positions_from_the_learned_potential_A": [[-3.15, 5.97, 6.6], [-1.58, 6.8, 7.44], [-3.16, 7.9, 8.06], [-1.58, 5.62, 9.03], [-3.15, 4.52, 9.67], [-4.73, 3.44, 10.33], [-3.15, 5.71, 11.29], [-1.58, 6.79, 11.93], [-3.15, 7.87, 12.56], [-1.58, 5.61, 13.55], [-3.15, 4.52, 14.18], [-4.73, 3.44, 14.81], [-3.15, 5.7, 15.81], [-1.58, 6.79, 16.43], [-3.15, 7.87, 17.06], [-1.58, 5.61, 18.06], [-3.15, 4.52, 18.69], [-4.73, 3.44, 19.31], [-3.15, 5.7, 20.31], [-1.58, 6.79, 20.94], [-3.15, 7.87, 21.57], [-1.58, 5.61, 22.56], [-3.16, 4.52, 23.18], [-4.73, 3.45, 23.82], [-3.17, 5.71, 24.79], [-1.58, 6.79, 25.43], [-3.16, 7.87, 26.09], [-1.59, 5.65, 27.05], [-3.15, 4.57, 27.65], [-4.77, 3.62, 28.44], [0.0, 1.44, 6.6], [1.57, 2.27, 7.44], [-0.0, 3.37, 8.06], [-4.73, 5.62, 9.03], [-3.15, 9.05, 9.67], [1.58, 3.44, 10.33], [0.0, 1.19, 11.29], [1.58, 2.26, 11.93], [0.0, 3.35, 12.56], [-4.73, 5.61, 13.55], [0.0, 0.0, 14.18], [1.58, 3.44, 14.81], [0.0, 1.18, 15.81], [1.58, 2.26, 16.43], [0.0, 3.35, 17.06], [-4.73, 5.61, 18.06], [0.0, 0.0, 18.69], [1.58, 3.44, 19.31], [0.0, 1.18, 20.31], [1.58, 2.26, 20.94], [0.0, 3.35, 21.57], [-4.73, 5.61, 22.56], [-3.15, 9.05, 23.18], [1.58, 3.45, 23.82], [0.0, 1.18, 24.79], [1.57, 2.27, 25.44], [-0.0, 3.34, 26.11], [-4.74, 5.66, 27.05], [-0.03, 0.05, 27.67], [1.61, 3.67, 28.52], [0.0, 5.97, 6.6], [-1.58, 2.27, 7.44], [-3.16, 3.37, 8.06], [1.58, 5.62, 9.03], [0.0, 4.52, 9.67], [-1.58, 3.44, 10.33], [0.0, 5.71, 11.29], [-1.58, 2.26, 11.93], [-3.15, 3.35, 12.56], [1.58, 5.61, 13.55], [-0.0, 4.52, 14.18], [-1.58, 3.44, 14.81], [0.0, 5.7, 15.81], [-1.58, 2.26, 16.43], [-3.15, 3.35, 17.06], [1.58, 5.61, 18.06], [-0.0, 4.52, 18.69], [-1.58, 3.44, 19.31], [0.0, 5.7, 20.31], [-1.58, 2.26, 20.94], [-3.15, 3.35, 21.57], [1.58, 5.61, 22.56], [0.0, 4.52, 23.18], [-1.58, 3.45, 23.82], [0.0, 5.71, 24.79], [-1.57, 2.27, 25.43], [-3.16, 3.33, 26.06], [-1.58, 1.14, 27.06], [0.0, 4.56, 27.73], [-1.6, 3.63, 28.49], [-2.97, 8.04, 53.88], [-0.68, 1.07, 53.4], [-3.6, 6.88, 51.86], [-5.13, 4.59, 51.89], [0.28, 2.41, 51.76], [-2.73, 4.62, 51.86], [0.34, 5.72, 49.81], [-3.51, 3.53, 49.85], [-0.4, 1.2, 49.79], [-2.77, 7.97, 49.87], [-0.41, 4.6, 47.81], [-2.01, 2.33, 47.8], [-2.82, 4.64, 47.8], [0.44, 2.33, 47.8], [-2.81, 7.98, 45.78], [-0.4, 1.24, 45.79], [-3.55, 3.5, 45.77], [0.34, 5.72, 45.79], [-3.57, 6.86, 43.76], [-5.16, 4.59, 43.76], [0.33, 2.37, 43.76], [-2.72, 4.6, 43.76], [0.34, 5.72, 41.74], [-3.55, 3.5, 41.75], [-0.4, 1.24, 41.73], [-2.82, 7.98, 41.75], [-0.41, 4.6, 39.72], [-2.01, 2.33, 39.72], [-2.82, 4.64, 39.72], [0.44, 2.33, 39.72], [-2.81, 7.98, 37.69], [-0.4, 1.24, 37.71], [-3.55, 3.5, 37.69], [0.34, 5.72, 37.7], [-3.57, 6.86, 35.68], [-5.16, 4.59, 35.68], [0.33, 2.37, 35.68], [-2.72, 4.6, 35.68], [0.43, 5.68, 33.67], [-3.55, 3.39, 33.75], [-0.31, 1.27, 33.58], [-2.8, 7.97, 33.67], [-0.42, 4.53, 31.76], [-2.03, 2.33, 31.61], [-2.86, 4.66, 31.85], [0.38, 2.27, 31.49], [-3.93, 3.63, 30.09], [-0.12, 5.84, 29.81]], "relaxed_positions_A": [[-3.15, 5.97, 6.6], [-1.58, 6.8, 7.44], [-3.16, 7.9, 8.06], [-1.58, 5.62, 9.03], [-3.15, 4.52, 9.67], [-4.73, 3.44, 10.33], [-3.15, 5.71, 11.29], [-1.58, 6.79, 11.93], [-3.15, 7.87, 12.56], [-1.58, 5.61, 13.55], [-3.15, 4.52, 14.18], [-4.73, 3.44, 14.81], [-3.15, 5.7, 15.81], [-1.58, 6.79, 16.43], [-3.15, 7.87, 17.06], [-1.58, 5.61, 18.06], [-3.15, 4.52, 18.69], [-4.73, 3.44, 19.31], [-3.15, 5.7, 20.31], [-1.58, 6.79, 20.94], [-3.15, 7.87, 21.57], [-1.58, 5.61, 22.56], [-3.15, 4.53, 23.18], [-4.73, 3.44, 23.8], [-3.16, 5.71, 24.79], [-1.58, 6.78, 25.41], [-3.14, 7.88, 26.03], [-1.6, 5.64, 27.04], [-3.16, 4.53, 27.59], [-4.77, 3.58, 28.38], [0.0, 1.44, 6.6], [1.57, 2.27, 7.44], [-0.0, 3.37, 8.06], [-4.73, 5.62, 9.03], [-3.15, 9.05, 9.67], [1.58, 3.44, 10.33], [0.0, 1.19, 11.29], [1.58, 2.26, 11.93], [0.0, 3.35, 12.56], [-4.73, 5.61, 13.55], [0.0, 0.0, 14.18], [1.58, 3.44, 14.81], [0.0, 1.18, 15.81], [1.58, 2.26, 16.43], [0.0, 3.35, 17.06], [-4.73, 5.61, 18.06], [0.0, 0.0, 18.69], [1.58, 3.44, 19.31], [0.0, 1.18, 20.31], [1.58, 2.26, 20.94], [0.0, 3.35, 21.57], [-4.73, 5.61, 22.56], [-3.15, 9.05, 23.18], [1.58, 3.45, 23.8], [0.0, 1.19, 24.79], [1.57, 2.28, 25.43], [0.0, 3.35, 26.07], [-4.74, 5.65, 27.05], [-0.05, 0.01, 27.62], [1.59, 3.66, 28.5], [0.0, 5.97, 6.6], [-1.58, 2.27, 7.44], [-3.16, 3.37, 8.06], [1.58, 5.62, 9.03], [0.0, 4.52, 9.67], [-1.58, 3.44, 10.33], [0.0, 5.71, 11.29], [-1.58, 2.26, 11.93], [-3.15, 3.35, 12.56], [1.58, 5.61, 13.55], [0.0, 4.52, 14.18], [-1.58, 3.44, 14.81], [0.0, 5.7, 15.81], [-1.58, 2.26, 16.43], [-3.15, 3.35, 17.06], [1.58, 5.61, 18.06], [0.0, 4.52, 18.69], [-1.58, 3.44, 19.31], [0.0, 5.7, 20.31], [-1.58, 2.26, 20.94], [-3.15, 3.35, 21.57], [1.58, 5.61, 22.56], [0.0, 4.53, 23.18], [-1.57, 3.45, 23.8], [0.01, 5.7, 24.79], [-1.57, 2.27, 25.43], [-3.16, 3.34, 26.0], [-1.57, 1.14, 27.06], [-0.01, 4.56, 27.72], [-1.6, 3.58, 28.42], [-2.99, 7.97, 53.89], [-0.7, 1.0, 53.4], [-3.62, 6.81, 51.86], [-5.15, 4.52, 51.89], [0.26, 2.34, 51.77], [-2.75, 4.55, 51.86], [0.32, 5.65, 49.82], [-3.53, 3.46, 49.86], [-0.42, 1.12, 49.8], [-2.79, 7.9, 49.87], [-0.43, 4.52, 47.81], [-2.03, 2.26, 47.81], [-2.84, 4.56, 47.81], [0.42, 2.26, 47.81], [-2.83, 7.91, 45.79], [-0.42, 1.17, 45.8], [-3.57, 3.43, 45.78], [0.32, 5.65, 45.8], [-3.59, 6.79, 43.77], [-5.18, 4.52, 43.77], [0.31, 2.3, 43.77], [-2.73, 4.52, 43.77], [0.32, 5.65, 41.74], [-3.57, 3.43, 41.76], [-0.42, 1.16, 41.74], [-2.83, 7.91, 41.75], [-0.43, 4.52, 39.73], [-2.03, 2.26, 39.73], [-2.84, 4.56, 39.73], [0.42, 2.26, 39.73], [-2.83, 7.91, 37.7], [-0.42, 1.17, 37.71], [-3.57, 3.43, 37.7], [0.32, 5.65, 37.71], [-3.59, 6.79, 35.69], [-5.18, 4.52, 35.69], [0.31, 2.3, 35.68], [-2.73, 4.52, 35.69], [0.39, 5.62, 33.68], [-3.57, 3.34, 33.74], [-0.35, 1.19, 33.6], [-2.83, 7.9, 33.68], [-0.46, 4.5, 31.75], [-2.05, 2.26, 31.61], [-2.89, 4.6, 31.83], [0.35, 2.24, 31.54], [-3.92, 3.6, 30.03], [-0.21, 5.8, 29.8]], "largest_force_eV_per_A": 0.036}, "notes_on_the_results": {"warnings": ["Alone, the slab of PtO₂ has states deep in its gap, as a face that isn't fully reconstructed does. Its bare levels, the dipole and the work may therefore be far from a real surface's, and so may the line-up where the crystals hardly bond.", "Cu₃NbSe₄'s bare levels, and so the dipole, are those of its partly filled plane, and may be far from a real surface's. So may the line-up, where the crystals hardly bond.", "The joined cell has next to no gap in r²SCAN, so the offsets depend on how the states there are filled.", "Alone, the slab of Cu₃NbSe₄ has rearranged, moving an atom of Cu by 4.0 Å. Its bare levels are that slab's, and the work is measured against it.", "The joined cell is the search's own, and wasn't started again from the lower bare film, so it may not be the lowest. A lower one would have a higher work, and could have another line-up and dipole.", "The comparison with measurements had each search's own bare slabs and joined cell, so it doesn't test a work that is found this way.", "The comparison with measurements had no search of the whole zone, and took every spin–orbit shift from r²SCAN, so it doesn't test how the edges of PtO₂ are found here."]}, "run_times": ["structure search with the learned potential PET-MAD and D3 (138 atoms): 370 s on 16 vCPUs (AMD EPYC).", "r²SCAN+rVV10 potentials and edges of a bulk crystal in our DFT code, 2 runs (6 to 8 atoms): 5 to 6 s each on 16 vCPUs (AMD EPYC).", "HSE06 band edges of a bulk crystal in our DFT code, 2 runs (6 to 8 atoms): 6 to 23 s each on 16 vCPUs (AMD EPYC).", "r²SCAN+rVV10 relaxation of a slab in our DFT code, 3 runs (48 to 138 atoms): 66 to 650 s each on 16 vCPUs (Intel Xeon).", "r²SCAN+rVV10 single point of a slab in our DFT code, 3 runs (48 to 138 atoms): 97 to 530 s each on 16 vCPUs (Intel Xeon).", "r²SCAN+rVV10 relaxation of the film that starts from the table's slab in our DFT code (48 atoms): 64 s on 16 vCPUs (Intel Xeon).", "r²SCAN+rVV10 single point of the film that starts from the table's slab in our DFT code (48 atoms): 67 s on 16 vCPUs (Intel Xeon).", "HSE06 band edges of PtO₂, at listed points and over the zone, in our DFT code (6 atoms): 10 s on 16 vCPUs (Intel Xeon).", "HSE06 band edges of PtO₂ over the zone, without and with spin–orbit coupling, each started from r²SCAN, in our DFT code (6 atoms): 64 s on 16 vCPUs (Intel Xeon).", "HSE06 band edges of Cu₃NbSe₄, at listed points and over the zone, in our DFT code (8 atoms): 19 s on 16 vCPUs (AMD EPYC)."]}